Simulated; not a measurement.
{"reaction": "BF3 + AlCl3 → BClF2 + AlCl2F", "what": "Exchange of ligands in the gas: F on B changes places with Cl on the Al of AlCl3.", "about": "One reaction of two uncharged molecules in the gas. The first is a precursor for atomic layer or chemical vapour deposition, a fragment of one or the product of its earlier exchanges, and the other a co-reactant, etchant, by-product or radical that it may meet. Such reactions run where doses overlap, and are only analogues of those on a surface. The reaction was listed by rule, so the same pair may react faster in another way, and its molecules may never have been made. Each is taken as a monomer, though some, such as BH3 and many of Al's, dimerise. Formulas show which atoms are joined, and no multiple bonds.", "method": {"program": "PySCF 2.15.1, in Gaussian basis sets with density fitting. Elements beyond Kr have scalar-relativistic core potentials, and lighter ones no relativity.", "search": "The learned potential OrbMol-v2 searched each molecule's shapes, conformers and spins. It sought the path from random guesses with the bonds half made, and by drawing the free molecules together, and followed each saddle down on both sides. Isomers of one complex are taken to interconvert freely.", "structures": "The lowest few forms of each molecule and the lowest path's saddles were relaxed in ωB97X-D3(BJ), in def2-TZVP with def2-SVP on C and H. So were that path's intermediates, and the reactants' complex and the deepest one where the potential binds them by over 34 kJ/mol, in one whole spin. That functional also gave the harmonic vibrations (by finite differences), the dipoles, the Mayer bond orders and the Hirshfeld charges, whose free atoms are spherical, spin-restricted Hartree–Fock ones.", "energies": "Single points on those structures in def2-TZVPD, with no counterpoise correction. ωB97M-V is the main method, and each molecule has the spin that is lowest in it. Open shells are unrestricted, and so is a singlet saddle, pair's complex or molecule with a partly filled d shell, where ωB97X-D3(BJ) finds that lower. Those states were tested for stability only in that functional, from which the others start. The d⁰ molecules of Cr, Ru and Os were tested too, unless a doubt says otherwise, but are taken as open shells only where all four functionals prefer that by 8 kJ/mol or more, since exact exchange favours it. Other singlet molecules are restricted and untested. r²SCAN has no exact exchange, and usually puts barriers too low. Spin–orbit coupling is left out, but for the levels of free O, OH and halogen atoms, which are from separate first-order PBE0 runs in our DFT code.", "CCSD(T)": "On restricted Hartree–Fock orbitals with a frozen core, in def2-TZVPP, plus MP2's change on going to def2-QZVPP. It isn't extrapolated to a complete basis. Transition metals' outer s and p shells, and the d shells of Ga to Br and In to I, are correlated in these valence bases with no counterpoise correction, which overbinds their saddles and complexes (by up to 26 kJ/mol, or 39%, in a few tests in MP2).", "thermal_terms": "Ideal gases at 1 bar, of rigid rotors with unscaled harmonic vibrations, each in one conformer. The entropy of modes under about 100 cm⁻¹ is damped by Grimme's formula. All the methods share these terms.", "rates": "Transition-state theory from the free reactants over each saddle, with Eckart's tunnelling. That is in series with their meeting, as hard spheres 5 Å across, and with the products' parting, by detailed balance with such a meeting (or for a single product, with its falling apart at kT/h). They're forward rates, in the limit of high pressure, with any complex in a steady state. An error of 10 kJ/mol changes one eightfold at 300 °C. The shared entropies' error can be tenfold too, and isn't in the spread."}, "known_errors": ["Against measurements on small molecules, ωB97M-V missed three of our five marks. Its reaction enthalpies are off by 7 kJ/mol on average (8%) in 27 cases with no transition metal, which passed, and by 20 (24%) in 14 with one, which missed. Its 16 rates of abstraction are off threefold on average, which passed. Its 12 other rates are off twentyfold, and their changes between like cases by 106%, which missed. The worst are its only two of transition metals: Ti(NMe2)4 with NH3 is ten million times too slow, for no known reason, and Fe(CO)4 with H2, which changes spin, 20,000 times too fast. Its 20 activation energies are off by 7 kJ/mol (42%), which missed. In that order CCSD(T), which lacks that Ti case, is off by 6%, 16%, elevenfold, eightfold and 21%. Four more cases have no calculated rate. Nearly all the rates are of silanes and germanes, and none is of Mo, W, Ru, Rh or Ir, nor of an exchange between centres, a silylation, an addition to an oxo or a transfer of O.", "In 47 random cases with a rate, most of them small, a separate search from other random starts gave one over ten times higher in 1 (2%), by 300,000 times, and over ten times lower in 2.", "DFT refines only the potential's lowest saddle for a stage, unless that fails. "], "molecules": {"BF3": {"spin": "singlet", "reacting_bonds": ["B–F 1.32 Å, order 1.25"], "charges_e": ["B +0.43"], "dipole_D": 0.0, "symmetry_number": 6}, "AlCl3": {"spin": "singlet", "reacting_bonds": ["Al–Cl 2.07 Å, order 1.27"], "charges_e": ["Al +0.54"], "dipole_D": 0.0, "symmetry_number": 6}, "BClF2": {"spin": "singlet", "reacting_bonds": ["B–Cl 1.74 Å, order 1.30"], "charges_e": ["B +0.34"], "dipole_D": 0.26, "symmetry_number": 2}, "AlCl2F": {"spin": "singlet", "reacting_bonds": ["Al–F 1.64 Å, order 1.15"], "charges_e": ["Al +0.64"], "dipole_D": 0.42, "symmetry_number": 2}}, "reaction_enthalpy_at_298_K_kJ_mol": {"ωB97M-V": 40.2, "PW6B95-D3(BJ)": 42.8, "PBE0-D3(BJ)": 42.7, "r²SCAN-D4": 39.5, "CCSD(T)": 40.5, "range": "3.3 kJ/mol, 8% of their mean size", "signs": "agree"}, "of_which_zero_point_kJ_mol": -1.7, "reaction_entropy_at_298_K_J_mol_K": 18.6, "ωB97M-V_reaction_free_energy_at_1_bar_kJ_mol": {"100 °C": 33.2, "200 °C": 31.2, "300 °C": 29.2, "400 °C": 27.1}, "paths": [{"whole_spin": "singlet", "tries": 64, "path": "The lowest found. A lower one may exist.", "stages": [{"no_barrier": "On the potential the free reactants can fall together into an intermediate with both the old and the new bonds with no barrier. ωB97X-D3(BJ) single points at 20 places on that approach, from +0 to -44 kJ/mol over those molecules in their lowest spins, show none over 4 kJ/mol, though one between two of them wouldn't show, and that functional and basis tend to bind more than ωB97M-V does."}, {"no_barrier": "On the potential the free products can fall together into an intermediate with both the old and the new bonds with no barrier. ωB97X-D3(BJ) single points at 23 places on that approach, from +0 to -93 kJ/mol over those molecules in their lowest spins, show none over 4 kJ/mol, though one between two of them wouldn't show, and that functional and basis tend to bind more than ωB97M-V does."}], "lowest_complexes_found": [{"what": "an intermediate with both the old and the new bonds", "enthalpy_over_the_free_reactants_at_298_K_kJ_mol": {"ωB97M-V": -39.2, "PW6B95-D3(BJ)": -36.8, "PBE0-D3(BJ)": -37.7, "r²SCAN-D4": -44.5, "range": "7.7 kJ/mol, 19% of their mean size", "signs": "agree"}, "entropy_at_298_K_J_mol_K": -154.3, "parting": ["B–F 1.50 Å, order 0.68", "Al–Cl 2.21 Å, order 0.79"], "forming": ["B–Cl 2.08 Å, order 0.63", "Al–F 1.85 Å, order 0.56"], "charge_on_the_first_reactants_atoms_e": -0.08}]}], "rates": {"no_saddle": "The methods enter only by the reaction's free energy, so their agreement says nothing of the rate's error.", "°C": [100, 200, 300, 400], "log10_rate_constant_cm3_per_molecule_and_s": {"ωB97M-V": [-14.1, -12.9, -12.1, -11.5], "PW6B95-D3(BJ)": [-14.5, -13.2, -12.3, -11.7], "PBE0-D3(BJ)": [-14.5, -13.2, -12.3, -11.7], "r²SCAN-D4": [-14.1, -12.8, -12.0, -11.4], "CCSD(T)": [-14.2, -12.9, -12.1, -11.5], "range": [0.4, 0.4, 0.3, 0.3]}, "ωB97M-V_log10_chance_per_collision": [-4.7, -3.5, -2.7, -2.1], "ωB97M-V_limited_at_300_°C_by": "the products' parting, so this is only a ceiling, and the need to line up can make the real rate far lower"}, "run_times": ["search over shapes, conformers and spins, with the learned potential OrbMol-v2, 4 runs (4 atoms): 12 to 16 s each on 4 vCPUs (AMD EPYC).", "ωB97X-D3(BJ) relaxations and vibrations, and single points in four functionals, in PySCF, 4 runs (4 atoms): 38 to 91 s each on 4 vCPUs (AMD EPYC).", "search for a reaction's path, with the learned potential OrbMol-v2 (8 atoms): 114 s on 16 vCPUs (Intel Xeon).", "ωB97X-D3(BJ) single points along a path, in PySCF, 2 runs (8 atoms): 250 to 273 s each on 8 vCPUs (AMD EPYC).", "ωB97X-D3(BJ) relaxation of a complex, its vibrations, and single points in four functionals, in PySCF (8 atoms): 611 s on 8 vCPUs (Intel Xeon).", "CCSD(T) in a triple-zeta basis, and MP2 in that and a quadruple-zeta one, in PySCF, 4 runs (4 atoms): 47 to 81 s each on 4 vCPUs (AMD EPYC)."]}